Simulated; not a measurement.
{"title": "Electromigration barriers: the Ru antisite with a vacancy in RuSi", "crystal": {"formula": "RuSi", "structure": "CsCl type", "space group": "Pm-3m (221)", "r²SCAN conventional cell's edges in Å, and its angles": [2.914, 2.914, 2.914, 90.0, 90.0, 90.0]}, "method": "Plane-wave PAW DFT in our DFT code, in a periodic cell of 108 sites, at the perfect crystal's lattice at 0 K, with no spin–orbit coupling or zero-point energy. The learned potential PET-MAD proposed the starting structures, and gives none of the values. Structures and vibrations are r²SCAN's, without spin, with 0.25 eV of Gaussian smearing and k-points about 0.25 Å⁻¹ apart. Energies are single points on an interpolated mesh that is three times as fine, extrapolated from 0.15 eV of smearing to none, each with a search for lower electronic and magnetic states at 0.36 Å⁻¹. PBEsol and RPBE take those structures, scaled to their own volumes of the crystal. The smooth cutoff's middle is 450 eV in r²SCAN and 360 eV in the others. Each energy is corrected to zero pressure, by r²SCAN's stress and bulk modulus. The vibrations of form 2 were run separately, in 4 minutes on an H100, and aren't among its listed runs.", "lab_check": "This method missed its lab check. The main method differed from the measured values of 12 energies of vacancies' formation and migration by 12% on average; 5 elements' activation energies of self-diffusion by 3% on average; 5 elements' diffusion coefficients at high temperatures by a factor of 6.9 on average (all too low); 7 tracers' activation energies in compounds by 27% on average (5 too high); and 4 tracers' diffusion coefficients in compounds by a factor of 110 on average (all too low). Those are in Al, Co, Cu, Mo, MoSi2, Ni2Si, Ni3Al, NiAl, TiAl and W, and we found no firm value for Ru, Rh or Ir. Only the compounds' tracers were outside our limits. Compounds were taken as exactly stoichiometric, though a slight excess of one element can move their energies by more than these misses.", "our_tests": "In r²SCAN, in five or six crystals of high symmetry, cells of over twice the size moved 24 single defects' formation energies by 2% on average (0.13 eV at most), and 10 vacancies' barriers by 2% (0.08 eV). One of those cells' 9 searches for an interstitial missed its lowest form, by 0.2 eV. Denser k-points moved such energies by under 1% on average, and prefactors by up to threefold. A second search, on another potential, repeated 20 of 20 defects' barriers, and VASP's single points differed on 13 by under 1% on average (0.04 eV at most). A search can still miss a lower form or route. ", "about": "As this defect travels it carries 1 Ru atom with it and 2 Si atoms the other way. A migration barrier is the highest saddle of the lowest route found on which the defect advances without end, over the lowest form that has the same atoms, which needn't lie on that route. How much it carries depends on its number too, so the activation energy adds its formation energy, with atoms taken from or given to the bulk. That is an effective energy at 300 °C, with the chemical potentials that the bulk's single defects set at the exact composition. Rates are from classical harmonic transition-state theory, with the forms in equilibrium with each other, and are poor for barriers under about 0.15 eV. All methods use r²SCAN's vibrations of all the free atoms, in which any mode under 1.0 THz counts as that, but for a saddle's unstable one. Diffusion is that of a walk on the listed hops. A hop with no prefactor of its own takes that of r²SCAN's limiting one, and a form with no vibrations of its own takes the entropy of r²SCAN's lowest. The walk's count of parallel paths can be threefold off. The temperatures stand for a working chip, an accelerated test and the hottest step in making its wiring, at zero pressure. The current's force isn't calculated here. Lengths are in Å, volumes in Å³, charges in e and moments in μB. Bader charges are rough, and are left out where the program found their basins unstable.", "search": {"about": "The potential tried hops of near atoms of either element into an empty site, and of two in a chain where one alone fell back. The defect had to stay within about 5 Å across, with at most three further misplaced atoms or empty sites. It sought no saddle over 7 eV. r²SCAN screened the likely hops by single points, and refined the lowest routes by climbing-image elastic bands.", "on the potential": {"forms": 31, "elastic bands": 29}, "in r²SCAN": {"single points": 11, "relaxations": 5, "elastic bands": 4}}, "effective formation energy of its lowest form, eV": {"r²SCAN": 4.99, "PBEsol": 5.0, "RPBE": 4.72, "spread": "0.28 eV, or 6% of their mean size"}, "binding energy of form 1 against its parts far apart (Si vacancy and Ru on Si's site), in eV, positive if bound": {"r²SCAN": -0.02, "PBEsol": 0.04, "RPBE": 0.06}, "supercell": [[8.7413, 8.7413, 0.0], [8.7413, 0.0, 8.7413], [8.7413, -8.7413, 0.0]], "perfect crystal, in r²SCAN": {"Si": {"mean Bader charge": 0.77, "mean Bader volume": 9.7}, "Ru": {"mean Bader charge": -0.77, "mean Bader volume": 15.1}}, "forms, with energies over each method's lowest": [{"form": 1, "energy, eV": {"r²SCAN": 0.0, "PBEsol": 0.0, "RPBE": 0.0}, "in r²SCAN": {"parts": [{"part": "Si vacancy", "neighbours": {"Ru": "4 at 2.57, 4 at 2.59", "Si": "4 at 2.82, 2 at 2.83"}, "neighbours in the perfect cell": {"Ru": "8 at 2.52", "Si": "6 at 2.91"}, "neighbours' mean Bader charges": {"Ru": -0.78, "Si": 0.68}}, {"part": "Ru on Si's site", "neighbours": {"Ru": "2 at 2.57, 4 at 2.59, 2 at 2.60", "Si": "2 at 2.84, 2 at 2.85, 2 at 2.88"}, "Bader charge": -0.02, "Bader volume": 13.0}], "the parts' distances from each other, from an antisite's lattice site": [4.12], "structure": {"elements, in order": "Si52Ru55", "positions": [[4.3089, 1.3565, 1.4569], [13.1243, -7.2904, 4.379], [13.1221, -4.3683, 1.4569], [7.2726, -4.3589, 1.4571], [7.1923, -1.45, 1.4571], [7.2826, -1.4489, 4.3535], [7.27, 1.4509, 1.4568], [7.2724, 1.4424, 4.351], [16.0182, -7.2851, 7.2768], [7.2861, 4.369, 1.4568], [16.0319, -4.377, 4.3631], [16.0235, -1.4668, 1.4569], [10.2002, -4.4232, 1.457], [10.1991, -4.3633, 4.3783], [10.192, -1.4632, 1.4568], [10.2005, -1.4535, 4.3631], [10.2041, -1.4692, 7.2761], [10.1999, 1.455, 1.4568], [10.1993, 1.4555, 4.3751], [10.2118, 1.4433, 7.3464], [10.2042, 4.385, 1.4567], [10.2125, 4.3825, 4.3509], [18.9399, -4.3632, 7.2769], [10.2987, 7.346, 1.4569], [18.9454, -1.4693, 4.379], [13.1243, -4.3574, 4.3816], [13.1037, -4.3688, 7.3018], [13.1087, -1.4534, 1.4568], [13.1045, -1.4495, 4.3694], [13.1304, -1.4752, 7.3635], [13.1181, 1.4631, 1.4569], [13.1083, 1.4545, 4.3631], [13.1243, 1.4509, 7.2762], [13.105, 4.4629, 1.457], [13.1036, 4.3724, 4.3534], [13.1241, 4.3839, 7.2736], [13.1305, 7.2657, 4.2917], [21.8457, -1.4494, 7.2855], [15.9963, -4.3414, 7.2944], [16.0126, -1.4692, 4.3815], [16.0238, -1.4488, 7.3018], [16.0782, 1.455, 1.4571], [16.0183, 1.456, 4.3782], [16.0138, 1.4424, 7.3041], [15.9963, 4.3998, 4.3606], [16.0317, 4.3643, 7.2918], [16.0123, 7.2719, 7.2736], [18.9417, -1.4536, 7.292], [18.9532, 1.4432, 4.3084], [18.9408, 1.4555, 7.2798], [18.9538, 4.3826, 7.3043], [21.8498, 1.4544, 7.292], [-0.0418, -0.0413, -0.0326], [2.8751, -2.9522, -0.0332], [2.9202, -0.0063, -0.0959], [2.9208, -0.0066, 3.01], [2.955, 2.956, -0.0322], [5.816, -5.8399, 0.006], [5.8579, -2.9439, -0.0285], [5.8573, -2.9439, 2.9428], [5.8663, 0.039, -0.0331], [5.8665, 0.039, 2.9467], [5.8244, -0.0031, 5.8426], [5.8331, 2.9333, 0.0023], [5.8333, 2.9334, 2.9113], [5.8206, 5.8348, 0.0046], [8.7055, -5.792, -0.0356], [8.7059, -5.7917, 2.95], [8.7539, -2.9025, 0.0061], [8.7532, -2.9023, 2.9076], [8.7402, -2.9126, 5.8249], [8.757, -0.0015, 0.0077], [8.7572, -0.0014, 2.9056], [8.7402, -0.0013, 5.8191], [8.7453, 2.9096, 0.0055], [8.7455, 2.9096, 2.9085], [8.7404, 2.9143, 5.8194], [8.722, 5.8218, 0.0024], [8.7212, 5.8218, 2.9115], [11.6965, -5.7859, 2.9456], [11.656, -5.8269, 5.8355], [11.6589, -2.9066, 0.0056], [11.6582, -2.9068, 2.9081], [11.6584, -2.9112, 5.8122], [11.6579, -0.0026, 0.0121], [11.6581, -0.0027, 2.902], [11.6598, -0.0052, 5.7948], [11.6563, 2.8983, 0.0078], [11.6567, 2.8982, 2.9058], [11.656, 2.9144, 5.8193], [11.6156, 5.7889, 2.9465], [11.6585, 5.8301, 5.8425], [14.5673, -5.8262, 5.8301], [14.5612, -2.9066, 2.9096], [14.5627, -2.9074, 5.817], [14.562, -0.0035, 0.0057], [14.5623, -0.0036, 2.9082], [14.5658, -0.0031, 5.8123], [14.5576, 2.9013, 2.9073], [14.5672, 2.9151, 5.8247], [14.5627, 5.8339, 5.8385], [17.4815, -2.9126, 5.8302], [17.4416, -0.0414, 2.9456], [17.4814, -0.0014, 5.8353], [17.4817, 2.9143, 5.8359], [20.4009, -0.0051, 5.8607], [10.2142, -7.3004, 1.4569]]}}}, {"form": 2, "energy, eV": {"r²SCAN": 0.04, "PBEsol": 0.03, "RPBE": 0.04}, "in r²SCAN": {"parts": ["Si vacancy", "Ru on Si's site"], "the parts' distances from each other, from an antisite's lattice site": [5.05], "its vibrations' entropy over form 1's, with thermal expansion, in k": 0.2, "its share of these defects at 300 °C": 0.26}}, {"form": 3, "energy, eV": {"r²SCAN": 0.25, "PBEsol": 0.24, "RPBE": 0.22}, "in r²SCAN": {"parts": ["Si vacancy", {"part": "Ru on Si's site", "moment": 0.84}], "the parts' distances from each other, from an antisite's lattice site": [2.91]}}, {"form": 4, "energy, eV": {"r²SCAN": 1.23, "PBEsol": 1.04, "RPBE": 0.95}, "in r²SCAN": {"parts": ["Si vacancy", "Ru on Si's site"], "the parts' distances from each other, from an antisite's lattice site": [5.05], "other atoms far off any site, with that distance": [["Ru", 1.07], ["Ru", 1.07]]}}, {"form": 5, "energy, eV": {"r²SCAN": 1.24, "PBEsol": 1.04, "RPBE": 0.99}, "in r²SCAN": {"parts": ["Ru vacancy", "Ru on Si's site", "Ru on Si's site"], "the parts' distances from each other, from an antisite's lattice site": [2.52, 2.52, 4.12], "other atoms far off any site, with that distance": [["Ru", 0.68], ["Ru", 0.68]]}}], "hops, with energies likewise": [{"hop": 1, "from form": 2, "to form": 4, "moves": ["Ru goes 1.41 Å along about ⟨-111⟩, from Ru's site to off the sites", "Ru goes 1.05 Å along about ⟨-111⟩, from Si's site to off the sites"], "saddle, eV": {"r²SCAN": 1.34, "PBEsol": 1.19, "RPBE": 1.08}}, {"hop": 2, "from form": 1, "to form": 3, "moves": ["Si goes 2.73 Å along about ⟨010⟩, from Si's site to Si's site"], "saddle, eV": {"r²SCAN": 1.52, "PBEsol": 1.56, "RPBE": 1.35}}, {"hop": 3, "from form": 1, "to form": 5, "moves": ["Ru goes 1.91 Å along about ⟨1-11⟩, from Ru's site to Si's site", "Si swings aside and back"], "saddle, eV": {"r²SCAN": 1.98, "PBEsol": 1.91, "RPBE": 1.72}, "r²SCAN Vineyard prefactor from form 1, THz": 6.4}, {"hop": 4, "from form": 1, "to form": 2, "moves": ["Si goes 2.74 Å along about ⟨001⟩, from Si's site to Si's site"], "saddle, eV": {"r²SCAN": 2.0, "PBEsol": 2.05, "RPBE": 1.83}, "r²SCAN Vineyard prefactor from form 1, THz": 0.93}], "directions": {"in any direction": {"the hops in one period of r²SCAN's route, each in some orientation and sense": [3, 3, 2, 2, 2, 2], "limiting hop": {"r²SCAN": 3, "PBEsol": 3, "RPBE": 3}, "migration barrier, eV": {"r²SCAN": 1.98, "PBEsol": 1.91, "RPBE": 1.72, "spread": "0.26 eV, or 14% of their mean size"}, "activation energy, with its formation, eV": {"r²SCAN": 6.97, "PBEsol": 6.9, "RPBE": 6.44, "spread": "0.54 eV, or 8% of their mean size"}, "r²SCAN migration volume": 3.1, "rates": {"r²SCAN unstable mode, i THz": 2.9, "r²SCAN Vineyard prefactor from form 1, in the fixed cell, THz": 6.4, "prefactor with thermal expansion, as used, THz": 39.0, "log10 of the passages over one such saddle each way, per second, over the number of defects in the lowest form": {"100 °C": {"r²SCAN": -13.2, "PBEsol": -12.2, "RPBE": -9.7, "spread": 3.5}, "300 °C": {"r²SCAN": -3.8, "PBEsol": -3.2, "RPBE": -1.5, "spread": 2.3}, "400 °C": {"r²SCAN": -1.2, "PBEsol": -0.7, "RPBE": 0.7, "spread": 1.9}}}, "log10 of the defect's own diffusion coefficient at 300 °C, in cm²/s": {"r²SCAN": -19.1, "PBEsol": -18.8, "RPBE": -17.1}, "limiting saddle, in r²SCAN": {"moving atoms": [{"element": "Ru", "off the straight line": 0.18, "neighbours": {"Si": "1 at 2.35, 4 at 2.47", "Ru": "2 at 2.58, 1 at 2.61, 1 at 2.80"}, "Bader charge": -0.68, "Bader volume": 15.8}, {"element": "Si", "off the straight line": 0.55, "neighbours": {"Ru": "4 at 2.45 to 2.48, 1 at 2.74, 1 at 2.77, 1 at 2.86", "Si": "1 at 2.61, 1 at 2.67, 1 at 2.69"}, "Bader charge": 0.71, "Bader volume": 10.8}], "structure": {"elements, in order": "Si52Ru55", "positions": [[4.3367, 1.4465, 1.5054], [13.1185, -7.2795, 4.3984], [13.1174, -4.3505, 1.447], [7.2758, -4.362, 1.4418], [7.2217, -1.4637, 1.4776], [7.2812, -1.447, 4.357], [7.2999, 1.4697, 1.4607], [7.2711, 1.4177, 4.3598], [16.0013, -7.2824, 7.2678], [7.2781, 4.3771, 1.4218], [16.0327, -4.3776, 4.3576], [16.0056, -1.4623, 1.447], [10.1795, -4.4134, 1.4653], [10.1932, -4.37, 4.3534], [10.2013, -1.4536, 1.4504], [10.1771, -1.4631, 4.3987], [10.5384, -1.1517, 7.6707], [10.2084, 1.4466, 1.4481], [10.1897, 1.4654, 4.3771], [10.1851, 1.4699, 7.3306], [10.1854, 4.3551, 1.4607], [10.2374, 4.384, 4.3598], [18.9375, -4.3462, 7.2678], [10.2085, 7.3184, 1.5054], [18.9346, -1.4634, 4.3984], [13.0866, -4.363, 4.367], [13.097, -4.3841, 7.289], [13.1011, -1.446, 1.4573], [13.0976, -1.4425, 4.3737], [13.162, -1.507, 7.2028], [13.1087, 1.4538, 1.4504], [13.1181, 1.4779, 4.3987], [12.8065, 1.1165, 7.6707], [13.1188, 4.4333, 1.4776], [13.1021, 4.3739, 4.357], [13.1412, 4.3596, 7.2449], [13.139, 7.2573, 4.3036], [21.8406, -1.4442, 7.2924], [16.0049, -4.3498, 7.3131], [16.0181, -1.4315, 4.367], [16.039, -1.442, 7.289], [16.0684, 1.4756, 1.4653], [16.0251, 1.4619, 4.3534], [16.0175, 1.4907, 7.2572], [16.0274, 4.3689, 4.352], [16.0213, 4.375, 7.2795], [16.0367, 7.2552, 7.2449], [18.9489, -1.4439, 7.301], [18.9189, 1.4774, 4.3233], [18.9484, 1.448, 7.2901], [18.9056, 4.3787, 7.2572], [21.8402, 1.4474, 7.301], [-0.1629, -0.0333, -0.0468], [2.8419, -3.1129, -0.016], [3.6302, -0.7168, 0.5282], [2.9062, 0.0076, 3.1379], [2.9472, 3.0768, -0.0468], [5.8198, -5.8222, -0.0197], [5.8175, -2.9037, 0.0022], [5.8754, -2.9616, 2.956], [6.0264, 0.072, -0.016], [5.8514, 0.0245, 2.9312], [5.8081, 0.0064, 5.8351], [5.8263, 2.9339, -0.0152], [5.8178, 2.9185, 2.8975], [5.8161, 5.8391, 0.0031], [8.7183, -5.8045, -0.0074], [8.7106, -5.7968, 2.9287], [8.736, -2.9059, -0.0197], [8.7675, -2.8884, 2.8692], [8.6997, -2.9563, 5.7696], [8.8156, 0.0028, -0.0153], [8.7595, 0.0064, 2.8953], [8.7152, 0.0062, 5.7978], [8.7383, 2.9168, 0.0018], [8.7351, 2.92, 2.9129], [8.7386, 2.9166, 5.8338], [8.7213, 5.8289, -0.0153], [8.7365, 5.8373, 2.8975], [11.6553, -5.8056, 2.9098], [11.6595, -5.8138, 5.8134], [11.6525, -2.8626, -0.0013], [11.6615, -2.9083, 2.9147], [11.6437, -2.8941, 5.8252], [11.664, -0.009, 0.0512], [11.6605, -0.0054, 2.9315], [11.6118, 0.0431, 5.8228], [11.6523, 2.8393, -0.0152], [11.6487, 2.8955, 2.8953], [11.6489, 2.9398, 5.7978], [11.6306, 5.8037, 2.9312], [11.6486, 5.8469, 5.8351], [14.5665, -5.8186, 5.8142], [14.5701, -2.915, 2.916], [14.5663, -2.9112, 5.822], [14.5177, 0.0026, -0.0013], [14.5634, -0.0065, 2.9147], [14.549, 0.0114, 5.8252], [14.5435, 2.8875, 2.8692], [14.6114, 2.9554, 5.7696], [14.5392, 5.8571, 5.846], [17.4737, -2.9114, 5.8142], [17.4607, -0.0002, 2.9097], [17.4687, -0.0044, 5.8134], [17.5103, 2.886, 5.8393], [20.3879, 0.0084, 5.9256], [10.5656, -7.6516, 1.0773]]}}}}, "for reference, copper's vacancy, calculated alike": {"migration barrier, eV": {"r²SCAN": 0.81, "PBEsol": 0.82, "RPBE": 0.69}, "activation energy, with its formation, eV": {"r²SCAN": 1.96, "PBEsol": 2.07, "RPBE": 1.68}}, "doubts": ["Some of these results are doubtful; see the notes after them."], "notes_on_the_results": {"doubts": ["The search found other magnetic states, lower by up to 0.07 eV in r²SCAN and 0.02 eV in RPBE. Their energies are used, but their structures weren't relaxed again. r²SCAN tends to overstate metals' magnetism."]}, "run_times": ["r²SCAN relaxation of the crystal, and its stresses in each functional, in our DFT code (2 atoms): 18 s on 16 vCPUs (AMD EPYC).", "r²SCAN relaxation in our DFT code, 5 runs (107 to 108 atoms): 10 to 88 s each on 16 vCPUs (AMD EPYC, Intel Xeon).", "r²SCAN single point, with a search for lower electronic states, in our DFT code (108 atoms): 209 s on 16 vCPUs (AMD EPYC).", "PBEsol single point, with a search for lower electronic states, in our DFT code, 10 runs (107 to 108 atoms): 13 to 30 s each on one H200.", "RPBE single point, with a search for lower electronic states, in our DFT code, 10 runs (107 to 108 atoms): 13 to 20 s each on one H200.", "r²SCAN vibrations in our DFT code, 5 runs (107 to 108 atoms): 12 to 308 s each on one H200.", "search for forms and paths on a learned potential (107 atoms): 593 s on 16 vCPUs (AMD EPYC).", "r²SCAN single points on proposed structures in our DFT code, 2 runs (107 atoms): 192 to 193 s each on 16 vCPUs (AMD EPYC).", "r²SCAN climbing-image elastic band in our DFT code, 3 runs (107 atoms): 256 to 795 s each on 16 vCPUs (AMD EPYC).", "r²SCAN relaxation in our DFT code (107 atoms): 16 s on one H200.", "r²SCAN climbing-image elastic band in our DFT code (107 atoms): 38 s on one H200.", "r²SCAN single point, with a search for lower electronic states, in our DFT code, 9 runs (107 atoms): 17 to 39 s each on one H200."]}